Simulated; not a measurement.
{"film": "amorphous In–Ga–Zn oxide (In:Ga:Zn = 1:1:4)", "defect": "one added F", "series": "Added F atoms in amorphous In–Ga–Zn oxide (In:Ga:Zn = 1:1:4), from site to site", "method": "Plane-wave PAW DFT in our DFT code, at the one k-point (¼, ¼, ¼) and at the film's own fixed lattice. r²SCAN found the structures, with the middle of a smooth cutoff at 330 eV in the searches and then at 540 eV. HSE06, DD-PBE0 and HISS are single points at those structures, at 510 eV. DD-PBE0 has 1/ε∞ = 0.272 of exact exchange, by the film's calculated ε∞, and HISS is a double range-separated hybrid. An even number of electrons was relaxed without spin, and then tested for a lower magnetic state in r²SCAN, but not in the hybrids. \"HSE06, relaxed\" is no single point, but has each structure converged again in HSE06. At each charge DFT relaxed starting structures about the site. Where a first round of those gave a form of the wanted sort, with an even number of electrons, a learned potential proposed more. The lowest form of that sort was taken, which needn't be the lowest in the cell. Where hops were searched, it then settled, step by step, into any lower minimum that it reaches with its charge kept, either over less than 0.2 eV or, if that minimum is no hop away, by a way no higher than its lowest hop. The film wasn't annealed about it. Only the ion F⁻ was searched, between the film's atoms or in the place of an O that it pushes out. The first starts lay within about 3.5 Å of the chosen O, and were followed wherever they relaxed to. A hop moves the defect by over 1.5 Å, or changes which anions are bonded to each other. It keeps its charge all the way, and in r²SCAN has a barrier back of at least 0.15 eV. Ways on which the charge leaves for a band weren't aimed at, and don't count. A move of under 2.5 Å counts only if the ion both loses a metal and gains one. Changing places with an O was hardly searched. A hop may only cross the void that it's in, and leaving that can take several times as much, so the lowest doesn't show how mobile it is. A hop's barrier is r²SCAN's highest saddle over the start, with no zero-point energy or correction for images. Where it has several, those within 0.1 eV of that one were tested too, and some lower ones, as where its prefactor is large. Its rate adds the waiting time over any of them that lengthens the wait by a quarter or more in some method. An untested one may still be the slowest. A rate is along that one way, and counts no time in any minimum but the start. A hop's end may fall further. A single hop may be undone, so these aren't the activation energies of diffusion. Climbing-image nudged elastic bands (NEBs) ran towards the likeliest neighbouring minima. A saddle was sought at each hump, and any that converged was relaxed down both sides, until saddles, or NEBs with no hump, joined the two ends, or a few rounds had run. The lowest hops found are given, with each sort of end in turn. Rates are from harmonic transition-state theory with quantum modes and no thermal expansion, times Skodje and Truhlar's tunnelling factor for a parabolic barrier. A prefactor is one saddle's rate divided by exp(−barrier/kT), so it includes the zero-point energy, which the barrier leaves out. Every method's rate has r²SCAN's prefactor, in which any other mode within 15 cm⁻¹ of zero counts as 15. The modes are the whole cell's, at the lower cutoff. Structures and charges are r²SCAN's. A way that was still unjoined after a few rounds of NEBs was dropped, unless those put it under every joined hop, in which case more were run. In, Ga and Zn count as bonded to O, F or N within 2.65, 2.35 and 2.5 Å, and to Cl within 0.35 more. Two anions are bonded within 2.1 Å, or 2.3 with Cl. A metal's count of O leaves out an added O₂. Its bond to O is broken or made if it passes that length by 0.15 Å on both sides.", "film's_making": "The film is modelled by 6 cubic, periodic and stoichiometric cells of 156 atoms, with no surface and no hydrogen of their own. A learned potential cooled each from a melt, at 10 K/ps from 1,900 to 700 K, at no pressure. 2 more of this film's cells were dropped for beginning to crystallise. r²SCAN relaxed the cells to zero pressure, though a cube keeps a shear stress of about 1 GPa, and aged them: it put a vacancy (neutral, and +2) or a proton at each O, or a hydride beside each metal atom, relaxed, undid that and relaxed again, and kept any form that was over 0.04 eV lower with no O–O or metal–metal bond. A wider search can still find lower ones. A sputtered or ALD film isn't made so, and its structure may differ.", "known_errors": "At 14 sites of seven such defects in two compositions, r²SCAN's search was repeated with about twice the starts and paths. Two, of F and Cl in an O's place, found lower starts and hadn't ended. Of the others' 14 lowest barriers, eight stayed within 0.05 eV, and six fell, by 3 to 23%, so a lower hop is often missed. Converged again in cells four times as large, in r²SCAN at the lower cutoff, 13 barriers moved by 0.06 eV (root mean square; 4% of their mean), and one of them by about 20%. Another, which moves 26 atoms, didn't converge there. At the same structures, 94 r²SCAN barriers, none of them O₂'s, differed in VASP by 0.05 eV (root mean square; 4% of their mean), and the oxide ion's by 9%. Against the RPA at the same structures, 131 barriers of F, Cl, N₂ and the oxide ion differed by 8% in r²SCAN, 4% in HSE06, 5% in DD-PBE0 and 14% in HISS (root mean squares, over their mean of 1.3 eV). These defects' prefactors weren't tested, and nor was the harmonic approximation.", "lab_check": "We know of no measured barrier or rate that is surely this defect's, so these values are unchecked.", "cell": {"atoms": "In12 Ga12 Zn48 O84", "side_Å": 12.51, "film's_density_g/cm³": 5.7}, "site": "cell 6, site 118, an O that was chosen at random, apart from its cell's others", "charges": [{"charge": "−1", "start": {"it_is": "a fluoride ion", "its_anions": [{"atom": "F", "its_metals_(and_how_many_O_each_has)": "Ga at 2.05 Å (4 O), In at 2.22 Å (5 O)", "Bader_charge_e": -0.81}]}, "search": "21 relaxations at neighbouring places, 27 NEBs and 25 saddles, some of which may be the same", "hops": [{"hop": "F moves to another place", "its_move_Å": 2.51, "its_metals": {"kept": "none", "lost": "InGa", "gained": "InGaZn"}, "saddles_on_the_way": 1, "film's_change": {"furthest_move": "F by 2.51 Å", "move_over_0.5_Å": "1 F, 3 Zn, 1 O and 1 In", "bonds_broken": "2 Zn–O", "bonds_made": "1 Zn–O"}, "saddle": {"its_unstable_mode_moves_most": "F", "its_anions": [{"atom": "F", "its_metals_(and_how_many_O_each_has)": "Zn at 2.10 Å (4 O)", "Bader_charge_e": -0.83}], "atoms_within_3.5_Å_of_the_moving_F_xyz": "F 0.00 0.00 0.00; Zn -1.80 0.95 -0.54; Ga -0.18 1.01 2.15; Ga 0.05 -0.12 -2.54; O -1.81 1.35 1.37; O 0.54 -0.65 2.56; O 1.81 0.07 -2.03; O -0.89 1.44 -2.21; Zn 2.53 -1.21 -0.84; O -0.95 -1.70 -2.33; O -3.02 -0.64 -0.55; In -0.69 -3.09 -0.71; O 1.43 -2.95 -0.76; O -1.48 -2.80 1.14; O 0.97 2.45 2.11; Ga 2.38 -0.77 2.41", "imaginary_wavenumber_cm⁻¹": 141}, "end": {"it_is": "a fluoride ion", "its_anions": [{"atom": "F", "its_metals_(and_how_many_O_each_has)": "Ga at 2.16 Å (4 O), In at 2.24 Å (5 O), Zn at 2.27 Å (4 O)", "Bader_charge_e": -0.81}]}, "end_over_the_start_eV": {"r²SCAN": 0.2, "HSE06": 0.28, "DD-PBE0": 0.3, "HISS": 0.45, "HSE06, relaxed": 0.28}, "barrier_eV": {"r²SCAN": 0.63, "HSE06": 0.71, "DD-PBE0": 0.75, "HISS": 0.93, "HSE06, relaxed": 0.71}, "barrier's_range_across_methods": {"eV": 0.29, "percent_of_their_mean": 39}, "zero-point_change_eV": -0.08, "rates": {"100 °C": {"prefactor_THz": 100.0, "log10_of_the_rate_per_second": {"r²SCAN": 5.4, "HSE06": 4.4, "DD-PBE0": 3.9, "HISS": 1.5, "HSE06, relaxed": 4.4}, "range_in_decades": 4.0}, "250 °C": {"prefactor_THz": 74.0, "log10_of_the_rate_per_second": {"r²SCAN": 7.8, "HSE06": 7.0, "DD-PBE0": 6.7, "HISS": 4.9, "HSE06, relaxed": 7.0}, "range_in_decades": 2.8}, "400 °C": {"prefactor_THz": 65.0, "log10_of_the_rate_per_second": {"r²SCAN": 9.1, "HSE06": 8.5, "DD-PBE0": 8.2, "HISS": 6.9, "HSE06, relaxed": 8.5}, "range_in_decades": 2.2}}}, {"hop": "F moves to another place", "its_move_Å": 2.71, "its_metals": {"kept": "none", "lost": "InGa", "gained": "InZn2"}, "saddles_on_the_way": 2, "film's_change": {"furthest_move": "F by 2.71 Å", "move_over_0.5_Å": "1 F, 2 Zn, 5 O and 1 Ga", "bonds_broken": "1 In–O, 1 Ga–O and 2 Zn–O", "bonds_made": "1 Ga–O and 1 Zn–O"}, "saddle": {"its_unstable_mode_moves_most": "F", "its_anions": [{"atom": "F", "its_metals_(and_how_many_O_each_has)": "Zn at 2.02 Å (4 O), Zn at 2.45 Å (4 O)", "Bader_charge_e": -0.82}], "atoms_within_3.5_Å_of_the_moving_F_xyz": "F 0.00 0.00 0.00; Zn 1.21 1.52 -0.56; Zn -1.77 1.65 -0.37; O -0.35 2.41 0.82; O -0.48 -2.16 -1.40; Zn 0.34 -2.62 0.25; In 0.32 -0.67 -2.69; O 2.26 1.24 1.12; O 2.05 0.20 -1.93; Zn 2.54 -0.63 1.22; O -2.85 -0.14 -0.66; O 2.21 -2.12 0.02; In 0.64 1.52 2.59; Ga -2.23 -1.56 -1.59; O -1.63 1.50 -2.30; O 1.29 -0.55 3.16", "imaginary_wavenumber_cm⁻¹": 104}, "end": {"it_is": "a fluoride ion", "its_anions": [{"atom": "F", "its_metals_(and_how_many_O_each_has)": "Zn at 1.98 Å (3 O), Zn at 2.19 Å (4 O), In at 2.24 Å (5 O)", "Bader_charge_e": -0.8}]}, "end_over_the_start_eV": {"r²SCAN": 0.53, "HSE06": 0.57, "DD-PBE0": 0.56, "HISS": 0.51, "HSE06, relaxed": 0.56}, "barrier_eV": {"r²SCAN": 0.71, "HSE06": 0.75, "DD-PBE0": 0.75, "HISS": 0.81, "HSE06, relaxed": 0.74}, "barrier's_range_across_methods": {"eV": 0.1, "percent_of_their_mean": 14}, "zero-point_change_eV": -0.03, "rates": {"100 °C": {"prefactor_THz": 41.0, "log10_of_the_rate_per_second": {"r²SCAN": 4.0, "HSE06": 3.5, "DD-PBE0": 3.4, "HISS": 2.6, "HSE06, relaxed": 3.6}, "range_in_decades": 1.4}, "250 °C": {"prefactor_THz": 38.0, "log10_of_the_rate_per_second": {"r²SCAN": 6.7, "HSE06": 6.4, "DD-PBE0": 6.3, "HISS": 5.8, "HSE06, relaxed": 6.5}, "range_in_decades": 1.0}, "400 °C": {"prefactor_THz": 38.0, "log10_of_the_rate_per_second": {"r²SCAN": 8.3, "HSE06": 8.0, "DD-PBE0": 7.9, "HISS": 7.5, "HSE06, relaxed": 8.0}, "range_in_decades": 0.8}}}], "barriers_of_the_other_hops_that_were_found,_in_r²SCAN_at_the_lower_cutoff_eV": [1.15, 1.67, 2.07]}], "note_on_the_runs": "A run of rough relaxations has up to four, with the time of all and the steps of the longest.", "run_times": ["rough r²SCAN relaxations of a search, in our DFT code, 6 runs (157 atoms): 101 to 1,967 s each on 4 vCPUs (AMD EPYC, Intel Xeon).", "rough r²SCAN bands, with their saddles and descents, in our DFT code, 27 runs (157 atoms): 185 to 5,046 s each on 4 vCPUs (AMD EPYC, AMD EPYC 9755, Intel Xeon).", "r²SCAN saddle search and single point, in our DFT code, 2 runs (157 atoms): 222 to 256 s each on 8 vCPUs (AMD EPYC 9755).", "single points in HSE06, DD-PBE0, HISS, with the search for lower states, in our DFT code, 3 runs (157 atoms): 643 to 984 s each on 16 vCPUs (AMD EPYC, Intel Xeon 6975P-C).", "HSE06 saddle search and single point, in our DFT code (157 atoms): 916 s on 16 vCPUs (Intel Xeon 6975P-C).", "r²SCAN relaxation and single point, in our DFT code, 2 runs (157 atoms): 206 to 220 s each on 8 vCPUs (AMD EPYC 9755).", "HSE06 relaxation and single point, in our DFT code, 2 runs (157 atoms): 460 to 515 s each on 16 vCPUs (Intel Xeon, Intel Xeon 6975P-C).", "the whole cell's rough r²SCAN force constants, by finite differences, in our DFT code, 3 runs (157 atoms): 181 to 199 s each on one H100.", "single points in HSE06, DD-PBE0, HISS, with the search for lower states, in our DFT code (157 atoms): 47 s on one H100.", "HSE06 saddle search and single point, in our DFT code (157 atoms): 31 s on one H100."]}